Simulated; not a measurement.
{"material": "P-3m1 Ge₂Sb₂Te₅(0001) on P4₂/nmc ZrO₂(101)", "family": "junctions of semiconductors and insulators", "design": {"substrate": "ZrO2 P4_2/nmc", "film": "Ge2Sb2Te5", "fit": 1}, "method": "One abrupt interface between two stoichiometric slabs in vacuum, at 0 K, with the film strained to the substrate. Indices are on the axes of each space group's standard setting. Each crystal was relaxed beforehand in r²SCAN+rVV10 in VASP. The learned potential PET-MAD ranked its faces and endings, and with D3 chose the arrangement, and but for magnetic metals and some other magnets set the film's thinning and inner displacements and each slab's far face, which DFT holds as they are. r²SCAN+rVV10 in our DFT code (PAW, 480 eV, dipole correction) relaxed up to 6 Å on each side of the interface, and the same atoms of each slab alone, for up to three pairs of endings. The values are those of the pair with the highest work of separation less the cost of its two cuts, which is the potential's less what the bare slabs gain in DFT. Band edges are those of the unstrained bulk crystals in HSE06, plus any spin–orbit shift from r²SCAN in VASP, lined up by the atoms' potentials in each slab's middle, and followed to the interface along any field there.", "check_against_measurements": {"summary": "The valence offsets were compared with published measurements on 103 pairs, whatever face was measured, and the conduction offsets on 40, many of them derived from measured gaps. They were 0.91 and 0.93 eV off (root mean square). Half of the valence offsets were within 0.38 eV, but 19 missed by over 1 eV, and the worst by 3.9 eV. Sorted afterwards, those with a face that is said to be made neutral by a partly filled plane, or with a warning of a field, did no better than predicting no change, and those with a gap of over 6 eV were about 1.2 eV off. The work and the dipole are unchecked. About a fifth of the library was added after this comparison: most of its magnets, ordered alloys and semimetals, every crystal of over 24 atoms, and those with Pr, Nd or a noble gas.", "properties": {"valence offset": {"bar": "missed, with a mean error in a change of 0.92 eV, against a bar of 0.35 and 1.76 for predicting no change", "least_change_taken_as_resolved": "0.95 eV"}, "conduction offset": {"bar": "missed, with a mean error in a change of 0.70 eV, against a bar of 0.35 and 1.42 for predicting no change", "least_change_taken_as_resolved": "0.95 eV"}}}, "warnings": ["Spin–orbit coupling may close or invert Ge₂Sb₂Te₅'s gap, which these edges don't allow for, so they may be out by a few tenths of an eV.", "Ge₂Sb₂Te₅ is a small ordered cell, which stands for a crystal whose mixed atoms are usually disordered. Its gap and band edges may differ from a random one's by a few tenths of an eV.", "Nothing tests how far the two crystals would react in time, or whether this interface could be grown. Other faces, endings or oxygen contents can give very different values."], "substrate": {"formula": "ZrO2", "space_group": "P4_2/nmc", "lattice_lengths_A": [3.596, 3.596, 5.201], "face": "(101)", "cells_in_the_ending": 1, "outer_planes_before_relaxing": "O₂, Zr₂ at 0.9 Å, O₂ at 1.6 Å, O₂ at 3.1 Å", "on_the_relaxed_bare_face": "each element's outermost atom lies at a depth of 0.0 Å for O and 0.8 Å for Zr", "hse06_gap_eV": 5.69, "r2scan_rvv10_gap_without_spin_orbit_coupling_eV": 4.58, "spin_orbit_coupling_included": true, "bare_ionisation_energy_eV": 8.26, "bare_electron_affinity_eV": 2.57}, "film": {"formula": "Ge2Sb2Te5", "space_group": "P-3m1", "lattice_lengths_A": [4.243, 4.243, 17.33], "face": "(0001)", "cells_in_the_ending": 1, "outer_planes_before_relaxing": "Te, Sb at 1.7 Å", "on_the_relaxed_bare_face": "each element's outermost atom lies at a depth of 0.0 Å for Te, 1.7 Å for Sb and 5.5 Å for Ge", "note": "The lattice lengths are the unstrained crystal's, and the bare levels the strained film's.", "hse06_gap_eV": 0.33, "r2scan_rvv10_gap_without_spin_orbit_coupling_eV": 0.37, "spin_orbit_coupling_included": true, "bare_ionisation_energy_eV": 4.59, "bare_electron_affinity_eV": 4.26}, "fit": "3 cells of Ge₂Sb₂Te₅(0001) on 2 of ZrO₂(101), with [01-10] along [010], in 45.5 Å² and 138 atoms; the film is strained by −0.7% and −2.1% in the plane and +1.5% along its normal", "values": {"valence_offset_eV": 3.55, "conduction_offset_eV": -1.81, "work_of_separation_J_per_m2": 0.33, "shortest_distance_across_A": 3.21, "interface_dipole_eV": -0.12, "alignment": "straddling (type I), with the lower conduction edge in Ge₂Sb₂Te₅ and the higher valence edge in Ge₂Sb₂Te₅"}, "standard_errors": {}, "definitions": {"valence_offset_eV": "The film's valence edge less the substrate's.", "conduction_offset_eV": "The film's conduction edge less the substrate's.", "work_of_separation_J_per_m2": "The energy to part the interface into two relaxed slabs, with the film still strained.", "shortest_distance_across_A": "The shortest distance between an atom of the substrate and one of the film.", "interface_dipole_eV": "How far joining raises the film's levels against the substrate's, from where a common vacuum level puts them."}, "search": ["the learned potential PET-MAD, with D3's dispersion, relaxed 32 placings, and has a work of separation of 0.34 J/m² for this one", "ZrO₂ ends, before relaxing and in one cell of its face, in O₂, Zr₂ at 0.9 Å, O₂ at 1.6 Å, O₂ at 3.1 Å", "Ge₂Sb₂Te₅ ends, before relaxing and in one cell of its face, in Te, Sb at 1.7 Å"], "other_endings": [], "bonding": "shortest distance across 3.21 Å (Te–O, the film's atom first); contacts within 1.17 times their covalent radii and 0.7 Å of both atoms' shortest: none", "structure": {"cell_A": [[-7.192, 0.0, 0.0], [-3.596, -6.323, 0.0], [0.0, 0.0, 69.12]], "symbols": "O O Zr Zr O O O O Zr Zr O O O O Zr Zr O O O O Zr Zr O O O O Zr Zr O O O O Zr Zr O O O O Zr Zr O O O O Zr Zr O O O O Zr Zr O O O O Zr Zr O O O O Zr Zr O O O O Zr Zr O O O O Zr Zr O O O O Zr Zr O O Te Sb Te Ge Te Ge Te Sb Te Te Sb Te Ge Te Ge Te Sb Te Te Sb Te Ge Te Ge Te Sb Te Te Sb Te Ge Te Ge Te Sb Te Te Sb Te Ge Te Ge Te Sb Te Te Sb Te Ge Te Ge Te Sb Te", "substrate_atoms": 84, "positions_from_the_learned_potential_A": [[-5.41, -0.57, 7.45], [-7.19, -4.06, 7.66], [-7.17, -1.75, 8.39], [-5.4, -5.01, 8.28], [-5.39, -2.62, 8.96], [-7.2, -6.21, 9.22], [-5.4, -4.79, 10.36], [-7.19, -2.03, 10.63], [-7.19, -6.03, 11.28], [-5.39, -2.91, 11.22], [-5.39, -0.58, 11.85], [-7.19, -4.15, 12.13], [-5.39, -2.71, 13.31], [-7.19, -6.3, 13.61], [-7.19, -4.0, 14.2], [-5.39, -0.83, 14.2], [-5.39, -4.85, 14.79], [-7.19, -2.12, 15.08], [-5.39, -0.67, 16.27], [-7.19, -4.26, 16.56], [-7.19, -1.95, 17.16], [-5.39, -5.11, 17.16], [-5.39, -2.81, 17.75], [-7.19, -0.07, 18.04], [-5.39, -4.95, 19.23], [-7.19, -2.21, 19.52], [-7.19, -6.23, 20.11], [-5.39, -3.07, 20.11], [-5.39, -0.76, 20.7], [-7.19, -4.35, 21.0], [-5.45, -2.91, 22.19], [-7.19, -0.17, 22.49], [-7.17, -4.18, 23.08], [-5.35, -1.02, 23.0], [-5.34, -4.98, 23.73], [-7.33, -2.32, 24.0], [-5.45, -0.91, 25.04], [-7.19, -4.51, 25.42], [-7.23, -2.09, 26.04], [-5.24, -5.2, 25.9], [-5.4, -3.07, 26.61], [-7.25, -0.15, 26.82], [-1.82, -0.57, 7.45], [-3.59, -4.06, 7.66], [-3.58, -1.75, 8.39], [-8.99, -5.01, 8.28], [-1.79, -2.62, 8.96], [-3.6, -6.21, 9.22], [-8.99, -4.79, 10.36], [-3.59, -2.03, 10.63], [-3.59, -6.03, 11.28], [-1.8, -2.91, 11.22], [-1.8, -0.58, 11.85], [-3.6, -4.15, 12.13], [-1.8, -2.71, 13.31], [-3.6, -6.3, 13.61], [-3.6, -4.0, 14.2], [-1.8, -0.83, 14.2], [-8.99, -4.85, 14.79], [-3.6, -2.12, 15.08], [-1.8, -0.67, 16.27], [-3.6, -4.26, 16.56], [-3.6, -1.95, 17.16], [-8.99, -5.11, 17.16], [-1.8, -2.81, 17.75], [-3.6, -0.07, 18.04], [-8.99, -4.95, 19.23], [-3.6, -2.21, 19.52], [-3.6, -6.23, 20.11], [-1.8, -3.07, 20.11], [-1.8, -0.76, 20.7], [-3.6, -4.35, 21.0], [-1.8, -2.92, 22.19], [-3.57, -0.12, 22.48], [-3.53, -4.16, 23.07], [-1.79, -1.04, 23.06], [-8.97, -5.07, 23.67], [-3.62, -2.27, 23.9], [-1.95, -0.79, 25.13], [-3.5, -4.35, 25.38], [-3.59, -2.07, 26.0], [-8.92, -5.44, 25.96], [-1.79, -2.87, 26.73], [-3.94, -0.32, 27.0], [-8.07, -2.16, 61.67], [-3.29, -2.16, 59.94], [-2.11, -0.05, 57.9], [-8.12, -2.16, 56.22], [-3.32, -2.16, 54.47], [-2.13, -0.05, 52.73], [-8.12, -2.16, 51.05], [-3.33, -2.16, 48.99], [-2.14, -0.05, 47.26], [-8.1, -2.16, 44.09], [-3.31, -2.16, 42.37], [-2.12, -0.05, 40.31], [-8.12, -2.16, 38.63], [-3.32, -2.16, 36.88], [-2.13, -0.05, 35.14], [-8.14, -2.17, 33.48], [-3.35, -2.15, 31.42], [-2.13, -0.02, 29.67], [-4.48, -0.05, 61.67], [-6.89, -0.05, 59.94], [-9.3, -4.26, 57.9], [-4.52, -0.05, 56.22], [-6.92, -0.05, 54.47], [-9.32, -4.27, 52.73], [-4.53, -0.05, 51.05], [-6.93, -0.05, 48.99], [-9.33, -4.27, 47.26], [-4.5, -0.05, 44.09], [-6.91, -0.05, 42.37], [-9.31, -4.26, 40.31], [-4.52, -0.05, 38.63], [-6.92, -0.05, 36.88], [-9.32, -4.27, 35.14], [-4.52, -0.07, 33.48], [-6.96, -0.04, 31.39], [-9.37, -4.32, 29.68], [-4.48, -4.26, 61.67], [-6.89, -4.26, 59.94], [-5.7, -2.15, 57.9], [-4.52, -4.27, 56.22], [-6.92, -4.26, 54.47], [-5.72, -2.16, 52.73], [-4.53, -4.27, 51.05], [-6.93, -4.26, 48.99], [-5.74, -2.16, 47.26], [-4.5, -4.26, 44.09], [-6.91, -4.27, 42.37], [-5.71, -2.16, 40.31], [-4.52, -4.27, 38.63], [-6.92, -4.26, 36.88], [-5.72, -2.16, 35.14], [-4.54, -4.24, 33.46], [-6.94, -4.27, 31.4], [-5.8, -2.14, 29.72]], "relaxed_positions_A": [[-5.41, -0.57, 7.45], [-7.19, -4.06, 7.66], [-7.17, -1.75, 8.39], [-5.4, -5.01, 8.28], [-5.39, -2.62, 8.96], [-7.2, -6.21, 9.22], [-5.4, -4.79, 10.36], [-7.19, -2.03, 10.63], [-7.19, -6.03, 11.28], [-5.39, -2.91, 11.22], [-5.39, -0.58, 11.85], [-7.19, -4.15, 12.13], [-5.39, -2.71, 13.31], [-7.19, -6.3, 13.61], [-7.19, -4.0, 14.2], [-5.39, -0.83, 14.2], [-5.39, -4.85, 14.79], [-7.19, -2.12, 15.08], [-5.39, -0.67, 16.27], [-7.19, -4.26, 16.56], [-7.19, -1.95, 17.16], [-5.39, -5.11, 17.16], [-5.39, -2.81, 17.75], [-7.19, -0.07, 18.04], [-5.39, -4.95, 19.23], [-7.19, -2.21, 19.52], [-7.19, -6.23, 20.11], [-5.39, -3.07, 20.11], [-5.39, -0.76, 20.7], [-7.19, -4.35, 21.0], [-5.43, -2.91, 22.19], [-7.19, -0.17, 22.47], [-7.18, -4.18, 23.1], [-5.37, -1.02, 23.02], [-5.35, -5.02, 23.71], [-7.28, -2.3, 23.98], [-5.43, -0.9, 25.06], [-7.18, -4.51, 25.38], [-7.22, -2.07, 26.04], [-5.26, -5.22, 25.91], [-5.4, -3.06, 26.59], [-7.23, -0.16, 26.82], [-1.82, -0.57, 7.45], [-3.59, -4.06, 7.66], [-3.58, -1.75, 8.39], [-8.99, -5.01, 8.28], [-1.79, -2.62, 8.96], [-3.6, -6.21, 9.22], [-8.99, -4.79, 10.36], [-3.59, -2.03, 10.63], [-3.59, -6.03, 11.28], [-1.8, -2.91, 11.22], [-1.8, -0.58, 11.85], [-3.6, -4.15, 12.13], [-1.8, -2.71, 13.31], [-3.6, -6.3, 13.61], [-3.6, -4.0, 14.2], [-1.8, -0.83, 14.2], [-8.99, -4.85, 14.79], [-3.6, -2.12, 15.08], [-1.8, -0.67, 16.27], [-3.6, -4.26, 16.56], [-3.6, -1.95, 17.16], [-8.99, -5.11, 17.16], [-1.8, -2.81, 17.75], [-3.6, -0.07, 18.04], [-8.99, -4.95, 19.23], [-3.6, -2.21, 19.52], [-3.6, -6.23, 20.11], [-1.8, -3.07, 20.11], [-1.8, -0.76, 20.7], [-3.6, -4.35, 21.0], [-1.8, -2.91, 22.18], [-3.58, -0.14, 22.47], [-3.54, -4.16, 23.08], [-1.79, -1.03, 23.07], [-8.97, -5.07, 23.66], [-3.6, -2.27, 23.91], [-1.91, -0.81, 25.13], [-3.52, -4.38, 25.36], [-3.59, -2.06, 26.01], [-8.92, -5.41, 25.99], [-1.78, -2.94, 26.67], [-3.88, -0.29, 26.97], [-8.08, -2.15, 61.67], [-3.3, -2.15, 59.94], [-2.11, -0.04, 57.9], [-8.12, -2.15, 56.22], [-3.33, -2.15, 54.47], [-2.13, -0.04, 52.73], [-8.13, -2.15, 51.05], [-3.34, -2.15, 48.99], [-2.15, -0.04, 47.26], [-8.11, -2.15, 44.09], [-3.32, -2.15, 42.36], [-2.13, -0.04, 40.3], [-8.12, -2.15, 38.62], [-3.33, -2.15, 36.88], [-2.13, -0.04, 35.14], [-8.16, -2.15, 33.46], [-3.38, -2.13, 31.43], [-2.15, 0.0, 29.66], [-4.48, -0.04, 61.67], [-6.89, -0.04, 59.94], [-9.3, -4.25, 57.9], [-4.53, -0.04, 56.22], [-6.93, -0.04, 54.47], [-9.33, -4.26, 52.73], [-4.54, -0.04, 51.05], [-6.93, -0.04, 48.99], [-9.34, -4.26, 47.26], [-4.51, -0.04, 44.09], [-6.92, -0.04, 42.36], [-9.32, -4.26, 40.3], [-4.53, -0.04, 38.62], [-6.93, -0.04, 36.88], [-9.33, -4.26, 35.14], [-4.53, -0.05, 33.45], [-6.98, -0.02, 31.37], [-9.39, -4.3, 29.65], [-4.48, -4.25, 61.67], [-6.89, -4.26, 59.94], [-5.71, -2.15, 57.9], [-4.53, -4.26, 56.22], [-6.93, -4.26, 54.47], [-5.73, -2.15, 52.73], [-4.54, -4.26, 51.05], [-6.93, -4.26, 48.99], [-5.74, -2.15, 47.26], [-4.51, -4.26, 44.09], [-6.92, -4.26, 42.36], [-5.72, -2.15, 40.3], [-4.53, -4.26, 38.62], [-6.93, -4.26, 36.88], [-5.73, -2.15, 35.14], [-4.55, -4.23, 33.44], [-6.96, -4.25, 31.39], [-5.81, -2.12, 29.7]], "largest_force_eV_per_A": 0.016}, "run_times": ["structure search with the learned potential PET-MAD and D3 (138 atoms): 207 s on 16 vCPUs (Intel Xeon).", "r²SCAN+rVV10 potentials and edges of a bulk crystal in our DFT code, 2 runs (6 to 9 atoms): 4 to 9 s each on 16 vCPUs (AMD EPYC).", "HSE06 band edges of a bulk crystal in our DFT code, 2 runs (6 to 9 atoms): 6 to 17 s each on 16 vCPUs (AMD EPYC).", "r²SCAN+rVV10 relaxation of a slab in our DFT code, 3 runs (54 to 138 atoms): 73 to 1,415 s each on 16 vCPUs (AMD EPYC, Intel Xeon).", "r²SCAN+rVV10 single point of a slab in our DFT code, 3 runs (54 to 138 atoms): 44 to 282 s each on 16 vCPUs (AMD EPYC)."]}